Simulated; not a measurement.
{"formula": "LaGaOS2", "space_group": "Pca2_1", "property": "Raman spectrum", "method": {"name": "harmonic modes at Γ, from force constants, Born charges and Raman tensors by perturbation theory in r²SCAN, with Placzek's formula for a powder's areas at 532 nm and 300 K, off resonance", "program": "The DFT code, with our own scripts for the modes, their symmetries and their areas", "known_error": "In our tests on 40 insulators, half of 110 measured Raman lines were met within 1.4%, and nine in ten within 7%; the line of largest area was the one that is measured strongest in 8 of 10 crystals (whose spectra we took from memory), and no efficiency was set against a measured one."}, "notes": ["Strongest means of largest area. Widths aren't calculated, and a narrow line may stand taller.", "Only a few kinds of bond are examined in naming a mode's motion, so it may also stretch others.", "Stability away from Γ wasn't calculated.", "The remaining notes are on the crystal's structure and ground state.", "The gap in r²SCAN is typically 20 to 30% too narrow, by our tests."], "caution": "Some of these results are doubtful; see the notes after them.", "structure": {"cell": {"a": 5.909, "b": 11.695, "c": 5.845}, "sites": [["La", "4a", 0.0011, 0.103, 0], ["Ga", "4a", 0.0758, 0.4009, 0.4155], ["O", "4a", 0.2495, 0.9991, 0.2479], ["S", "4a", 0.0091, 0.7745, 0.0024], ["S", "4a", 0.048, 0.4197, 0.0204]], "relaxed_in": "r²SCAN", "starting_structure": "a guess, made by putting other elements into another crystal's structure, and relaxing or resizing it with learned potentials"}, "values": {"lines_allowed_by_symmetry": 57, "strongest_line_cm-1": 225, "strongest_line_percent_of_area": 38, "strongest_line_efficiency_1e-9_per_cm_per_sr": 750, "total_efficiency_1e-9_per_cm_per_sr": 2000, "lines": [{"frequency_cm-1": 52, "symmetry": "B1", "area_percent_of_strongest": "<1", "kinetic_energy_and_motion": "Ga 40%, La 38%, S 19%"}, {"frequency_cm-1": 55, "symmetry": "A1", "area_percent_of_strongest": 3, "kinetic_energy_and_motion": "Ga 42%, La 37%, S 18%"}, {"frequency_cm-1": 89, "symmetry": "B2", "area_percent_of_strongest": "<1", "kinetic_energy_and_motion": "La 43%, S 28%, Ga 26%"}, {"frequency_cm-1": 90, "symmetry": "A1", "area_percent_of_strongest": "<1", "kinetic_energy_and_motion": "Ga 67%, S 31%"}, {"frequency_cm-1": 106, "symmetry": "A2", "area_percent_of_strongest": 14, "kinetic_energy_and_motion": "La 69%, S 22%"}, {"frequency_cm-1": 107, "symmetry": "B2", "area_percent_of_strongest": 16, "kinetic_energy_and_motion": "La 52%, S 26%, Ga 22%"}, {"frequency_cm-1": 108, "symmetry": "A2", "area_percent_of_strongest": 2, "kinetic_energy_and_motion": "Ga 46%, S 37%, La 17%"}, {"frequency_cm-1": 109, "symmetry": "B1", "area_percent_of_strongest": 1, "kinetic_energy_and_motion": "S 48%, Ga 44%"}, {"frequency_cm-1": 112, "symmetry": "A1", "area_percent_of_strongest": "<1", "kinetic_energy_and_motion": "La 98%"}, {"frequency_cm-1": 112, "symmetry": "A2", "area_percent_of_strongest": "<1", "kinetic_energy_and_motion": "La 97%"}, {"frequency_cm-1": 117, "symmetry": "A2", "area_percent_of_strongest": "<1", "kinetic_energy_and_motion": "Ga 66%, S 31%"}, {"frequency_cm-1": 117, "symmetry": "B2", "area_percent_of_strongest": "<1", "kinetic_energy_and_motion": "Ga 58%, La 32%"}, {"frequency_cm-1": 120, "symmetry": "B1", "area_percent_of_strongest": "<1", "kinetic_energy_and_motion": "La 92%"}, {"frequency_cm-1": 122, "symmetry": "A2", "area_percent_of_strongest": "<1", "kinetic_energy_and_motion": "La 83%"}, {"frequency_cm-1": 130, "symmetry": "A2", "area_percent_of_strongest": 8, "kinetic_energy_and_motion": "Ga 45%, S 34%, La 21%"}, {"frequency_cm-1": 135, "symmetry": "A1", "area_percent_of_strongest": 2, "kinetic_energy_and_motion": "S 50%, Ga 43%"}, {"frequency_cm-1": 142, "symmetry": "B2", "area_percent_of_strongest": 2, "kinetic_energy_and_motion": "Ga 58%, S 38%"}, {"frequency_cm-1": 149, "symmetry": "B1", "area_percent_of_strongest": "<1", "kinetic_energy_and_motion": "S 74%, Ga 21%"}, {"frequency_cm-1": 155, "symmetry": "A2", "area_percent_of_strongest": 5, "kinetic_energy_and_motion": "S 67%, Ga 25%"}, {"frequency_cm-1": 156, "symmetry": "A1", "area_percent_of_strongest": 2, "kinetic_energy_and_motion": "S 77%, Ga 18%"}, {"frequency_cm-1": 157, "symmetry": "B1", "area_percent_of_strongest": 2, "kinetic_energy_and_motion": "Ga 50%, S 49%"}, {"frequency_cm-1": 157, "symmetry": "B2", "area_percent_of_strongest": 7, "kinetic_energy_and_motion": "S 71%, Ga 17%"}, {"frequency_cm-1": 172, "symmetry": "B2", "area_percent_of_strongest": "<1", "kinetic_energy_and_motion": "S 82%"}, {"frequency_cm-1": 172, "symmetry": "A1", "area_percent_of_strongest": 2, "kinetic_energy_and_motion": "S 82%, Ga 16%"}, {"frequency_cm-1": 177, "symmetry": "A2", "area_percent_of_strongest": "<1", "kinetic_energy_and_motion": "S 84%"}, {"frequency_cm-1": 181, "symmetry": "B1", "area_percent_of_strongest": "<1", "kinetic_energy_and_motion": "S 67%, Ga 26%"}, {"frequency_cm-1": 184, "symmetry": "A1", "area_percent_of_strongest": 4, "kinetic_energy_and_motion": "La 92%"}, {"frequency_cm-1": 201, "symmetry": "B2", "area_percent_of_strongest": "<1", "kinetic_energy_and_motion": "La 97%"}, {"frequency_cm-1": 202, "symmetry": "B1", "area_percent_of_strongest": "<1", "kinetic_energy_and_motion": "La 92%"}, {"frequency_cm-1": 225, "symmetry": "A1", "area_percent_of_strongest": 100, "kinetic_energy_and_motion": "S 80%, Ga 19%"}, {"frequency_cm-1": 255, "symmetry": "A1", "area_percent_of_strongest": "<1", "kinetic_energy_and_motion": "O 100%"}, {"frequency_cm-1": 258, "symmetry": "B2", "area_percent_of_strongest": "<1", "kinetic_energy_and_motion": "O 100%"}, {"frequency_cm-1": 271, "symmetry": "A2", "area_percent_of_strongest": "<1", "kinetic_energy_and_motion": "S 71%, Ga 28%; stretches Ga–S"}, {"frequency_cm-1": 272, "symmetry": "B1", "area_percent_of_strongest": "<1", "kinetic_energy_and_motion": "S 59%, Ga 39%; stretches Ga–S"}, {"frequency_cm-1": 277, "symmetry": "B1", "area_percent_of_strongest": "<1", "kinetic_energy_and_motion": "O 90%"}, {"frequency_cm-1": 277, "symmetry": "A1", "area_percent_of_strongest": "<1", "kinetic_energy_and_motion": "O 91%"}, {"frequency_cm-1": 284, "symmetry": "B2", "area_percent_of_strongest": "<1", "kinetic_energy_and_motion": "S 71%, Ga 28%; stretches Ga–S"}, {"frequency_cm-1": 292, "symmetry": "A2", "area_percent_of_strongest": "<1", "kinetic_energy_and_motion": "O 98%"}, {"frequency_cm-1": 295, "symmetry": "A1", "area_percent_of_strongest": "<1", "kinetic_energy_and_motion": "O 94%"}, {"frequency_cm-1": 298, "symmetry": "A1", "area_percent_of_strongest": 1, "kinetic_energy_and_motion": "S 69%, Ga 26%; stretches Ga–S"}, {"frequency_cm-1": 310, "symmetry": "B1", "area_percent_of_strongest": 8, "kinetic_energy_and_motion": "O 98%"}, {"frequency_cm-1": 317, "symmetry": "A2", "area_percent_of_strongest": 2, "kinetic_energy_and_motion": "S 86%; stretches Ga–S"}, {"frequency_cm-1": 320, "symmetry": "B1", "area_percent_of_strongest": "<1", "kinetic_energy_and_motion": "S 82%, Ga 17%; stretches Ga–S"}, {"frequency_cm-1": 339, "symmetry": "A1", "area_percent_of_strongest": 18, "kinetic_energy_and_motion": "S 90%; stretches Ga–S"}, {"frequency_cm-1": 346, "symmetry": "B2", "area_percent_of_strongest": 2, "kinetic_energy_and_motion": "S 82%, Ga 15%; stretches Ga–S"}, {"frequency_cm-1": 360, "symmetry": "B1", "area_percent_of_strongest": "<1", "kinetic_energy_and_motion": "S 95%; stretches Ga–S"}, {"frequency_cm-1": 361, "symmetry": "B2", "area_percent_of_strongest": "<1", "kinetic_energy_and_motion": "S 85%; stretches Ga–S"}, {"frequency_cm-1": 368, "symmetry": "A2", "area_percent_of_strongest": "<1", "kinetic_energy_and_motion": "S 88%; stretches Ga–S"}, {"frequency_cm-1": 383, "symmetry": "B2", "area_percent_of_strongest": "<1", "kinetic_energy_and_motion": "S 59%, O 23%; stretches Ga–S"}, {"frequency_cm-1": 399, "symmetry": "B2", "area_percent_of_strongest": 8, "kinetic_energy_and_motion": "O 99%"}, {"frequency_cm-1": 412, "symmetry": "A2", "area_percent_of_strongest": 6, "kinetic_energy_and_motion": "O 95%"}, {"frequency_cm-1": 415, "symmetry": "A2", "area_percent_of_strongest": 3, "kinetic_energy_and_motion": "S 65%, Ga 28%; stretches Ga–S"}, {"frequency_cm-1": 417, "symmetry": "B1", "area_percent_of_strongest": "<1", "kinetic_energy_and_motion": "S 69%, Ga 29%; stretches Ga–S"}, {"frequency_cm-1": 446, "symmetry": "A1", "area_percent_of_strongest": 38, "kinetic_energy_and_motion": "S 71%, Ga 29%; stretches Ga–S"}, {"frequency_cm-1": 495, "symmetry": "B2", "area_percent_of_strongest": "<1", "kinetic_energy_and_motion": "O 63%, S 22%"}, {"frequency_cm-1": 508, "symmetry": "A2", "area_percent_of_strongest": "<1", "kinetic_energy_and_motion": "O 96%"}, {"frequency_cm-1": 513, "symmetry": "B1", "area_percent_of_strongest": "<1", "kinetic_energy_and_motion": "O 97%"}], "optical_modes_by_where_symmetry_allows_them": {"Raman": "15A2", "Raman and infrared": "14A1 + 14B1 + 14B2"}, "mean_electronic_permittivity": 5.41}, "ground_state": {"method": "r²SCAN", "program": "dft", "energy_above_hull_meV_per_atom": 0, "magnetic_order": "none"}, "notes_on_the_results": {"notes": ["In the vibration at 225 cm⁻¹, with the largest move of an atom taken as 0.1 Å, the first-order changes of length include +0.01 to +0.06 Å for Ga–S (2.17 to 2.33 Å long, and changing most at 2.33) and −0.08 to −0.01 Å for La–S (3.24 to 3.84 Å long, and changing most at 3.72).", "For the three strongest lines, the sites with at least 15% of the kinetic energy are: S2 (70%) and Ga (19%) in the A1 line at 225 cm⁻¹; S1 (68%) and Ga (29%) in the A1 line at 446 cm⁻¹; S2 (86%) in the A1 line at 339 cm⁻¹. An element's sites are numbered in the structure's order.", "With a least direct gap of only 2.88 eV in r²SCAN, the Raman strengths are rough, and in our test a gap of 1.2 eV gave ZnO the wrong strongest line. They grow fast as a gap narrows, so any error in the gap shows in them, and a laser of 2.33 eV that is near the real gap, or above it, gives other strengths, by resonance.", "Polar modes are given at their transverse frequencies, with only the Raman area that is scattered within about 15 cm⁻¹ of those. Their longitudinal and oblique waves scatter at other frequencies, up to 522 cm⁻¹, and are left out of the lines, the total and the shares.", "The remaining notes are on the crystal's structure and ground state.", "Learned potentials relaxed some other structures of this formula and put them higher, and DFT didn't calculate them, so one may still be lower."]}, "run_times": {"this_property": ["r²SCAN DFPT Γ-point phonons, permittivity and Born charges with their ground state (20 atoms, 48 k-points, further k-points of its own for the field's response): 2.2 min on 16 vCPUs (Intel Xeon).", "r²SCAN DFPT Raman tensors and χ⁽²⁾ with their ground state (20 atoms, 32 k-points, further k-points of its own for the field's response): 4.4 min on 16 vCPUs (Intel Xeon).", "Together these used 1.8 vCPU-hours."]}}